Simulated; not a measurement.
{"material": "P2₁ Te₂O₅(001) on I4₁/amd TiO₂(101)", "family": "junctions of semiconductors and insulators", "design": {"substrate": "TiO2 I4_1/amd", "film": "Te2O5", "fit": 1}, "method": "One abrupt interface between two stoichiometric slabs in vacuum, at 0 K, with the film strained to the substrate. The bulk runs that line the slabs up are on that build too, but HSE06's edges are from an earlier one, and keep the places that they have there against the middle of r²SCAN+rVV10's gap. Indices are on the axes of each space group's standard setting. Each crystal was relaxed beforehand in r²SCAN+rVV10 in VASP. The learned potential PET-MAD ranked its faces and endings, and with D3 chose the arrangement, and but for magnetic metals and some other magnets set the film's thinning and inner displacements and each slab's far face, which DFT at first holds as they are. On earlier builds of our DFT code (PAW, 480 eV, dipole correction), r²SCAN+rVV10 first relaxed up to 6 Å on each side of the interface, and the same atoms of each slab alone, for up to three pairs of endings. The reported pair is the one that then had the highest work of separation less the cost of its two cuts, which is the potential's less what the bare slabs gain in DFT. Our DFT code's own optimiser moved every atom of the film, in the joined cell and alone, and the substrate's outer layers in the joined cell. The bare substrate stayed as it was. Band edges are those of the unstrained bulk crystals in HSE06, plus any spin–orbit shift, lined up by the atoms' potentials in each slab's middle, and followed to the interface along any field there. The spin–orbit shifts of Te₂O₅ are from r²SCAN in VASP.", "check_against_measurements": {"summary": "The valence offsets were compared with published measurements on 103 pairs, whatever face was measured, and the conduction offsets on 40, many of them derived from measured gaps. They were 0.91 and 0.93 eV off (root mean square). Half of the valence offsets were within 0.38 eV, but 19 missed by over 1 eV, and the worst by 3.9 eV. Sorted afterwards, those with a face that is said to be made neutral by a partly filled plane, or with a warning of a field, did no better than predicting no change, and those with a gap of over 6 eV were about 1.2 eV off. The work and the dipole are unchecked. About a fifth of the library was added after this comparison: most of its magnets, ordered alloys and semimetals, every crystal of over 24 atoms, and those with Pr, Nd or a noble gas.", "properties": {"valence offset": {"bar": "missed, with a mean error in a change of 0.92 eV, against a bar of 0.35 and 1.76 for predicting no change", "least_change_taken_as_resolved": "0.95 eV"}, "conduction offset": {"bar": "missed, with a mean error in a change of 0.70 eV, against a bar of 0.35 and 1.42 for predicting no change", "least_change_taken_as_resolved": "0.95 eV"}}}, "known_limit": "Our DFT code often warns that a k-mesh, which is shifted off Γ, lacks the crystal's symmetry. For 107 bulk crystals with that warning, the HSE06 gaps were within 0.1 eV of VASP's. Its effect on the slabs is untested.", "warnings": ["Nothing tests how far the two crystals would react in time, or whether this interface could be grown. Other faces, endings or oxygen contents can give very different values."], "caution": "Some of these results are doubtful; see the notes after them.", "substrate": {"formula": "TiO2", "space_group": "I4_1/amd", "lattice_lengths_A": [3.785, 3.785, 9.516], "face": "(101)", "cells_in_the_ending": 1, "outer_planes_before_relaxing": "O, TiO at 0.8 Å, TiO at 1.5 Å, O at 2.3 Å", "on_the_relaxed_bare_face": "each element's outermost atom lies at a depth of 0.0 Å for O and 0.8 Å for Ti", "hse06_gap_eV": 3.59, "r2scan_rvv10_gap_without_spin_orbit_coupling_eV": 2.47, "spin_orbit_coupling_included": false, "bare_ionisation_energy_eV": 8.5, "bare_electron_affinity_eV": 4.91}, "film": {"formula": "Te2O5", "space_group": "P2_1", "lattice_lengths_A": [5.371, 4.681, 7.903], "face": "(001)", "cells_in_the_ending": 1, "outer_planes_before_relaxing": "O, Te at 0.8 Å, O₂ at 2.1 Å, O₂ at 3.0 Å (the cut goes through a plane of O₂, and leaves it partly filled, with O)", "on_the_relaxed_bare_face": "each element's outermost atom lies at a depth of 0.0 Å for O and 0.8 Å for Te", "note": "The lattice lengths are the unstrained crystal's, and the bare levels the strained film's.", "hse06_gap_eV": 3.33, "r2scan_rvv10_gap_without_spin_orbit_coupling_eV": 2.56, "spin_orbit_coupling_included": true, "bare_ionisation_energy_eV": 8.17, "bare_electron_affinity_eV": 4.84}, "fit": "3 cells of Te₂O₅(001) on 4 of TiO₂(101), with [100] along [1-1-1], in 77.5 Å² and 270 atoms; the film is strained by +2.2% and +0.6% in the plane, and started at −2.7% along its normal", "values": {"valence_offset_eV": -0.23, "conduction_offset_eV": -0.49, "work_of_separation_J_per_m2": 0.74, "shortest_distance_across_A": 2.01, "interface_dipole_eV": -0.55, "alignment": "staggered (type II), with the lower conduction edge in Te₂O₅ and the higher valence edge in TiO₂"}, "standard_errors": {}, "definitions": {"valence_offset_eV": "The film's valence edge less the substrate's.", "conduction_offset_eV": "The film's conduction edge less the substrate's.", "work_of_separation_J_per_m2": "The energy to part the interface into two relaxed slabs, with the film still strained.", "shortest_distance_across_A": "The shortest distance between an atom of the substrate and one of the film.", "interface_dipole_eV": "How far joining raises the film's levels against the substrate's, from where a common vacuum level puts them."}, "search": ["the learned potential PET-MAD, with D3's dispersion, relaxed 32 placings, and has a work of separation of 0.83 J/m² for this one", "TiO₂ ends, before relaxing and in one cell of its face, in O, TiO at 0.8 Å, TiO at 1.5 Å, O at 2.3 Å", "Te₂O₅ ends, before relaxing and in one cell of its face, in O, Te at 0.8 Å, O₂ at 2.1 Å, O₂ at 3.0 Å (the cut goes through a plane of O₂, and leaves it partly filled, with O)", "Te₂O₅ is chiral, and the search may have laid it in either hand"], "other_endings": [], "bonding": "shortest distance across 2.01 Å (O–Ti, the film's atom first); contacts within 1.17 times their covalent radii and 0.7 Å of both atoms' shortest: O–Ti 3.9 per nm² at 2.01–2.04 Å, Te–O 2.6 per nm² at 2.08–2.36 Å", "structure": {"cell_A": [[1.893, 5.121, 0.0], [-13.249, 5.121, 0.0], [0.0, 0.0, 57.6]], "symbols": "O Ti O O Ti O O Ti O O Ti O O Ti O O Ti O O Ti O O Ti O O Ti O O Ti O O Ti O O Ti O O Ti O O Ti O O Ti O O Ti O O Ti O O Ti O O Ti O O Ti O O Ti O O Ti O O Ti O O Ti O O Ti O O Ti O O Ti O O Ti O O Ti O O Ti O O Ti O O Ti O O Ti O O Ti O O Ti O O Ti O O Ti O O Ti O O Ti O O Ti O O Ti O O Ti O O Ti O O Ti O O Ti O O Ti O O Ti O O Ti O O Te O O O O Te Te O O O O Te O O Te O O O O Te Te O O O O Te O O Te O O O O Te Te O O O O Te O O Te O O O O Te Te O O O O Te O O Te O O O O Te Te O O O O Te O O Te O O O O Te Te O O O O Te O O Te O O O O Te Te O O O O Te O O Te O O O O Te Te O O O O Te O O Te O O O O Te Te O O O O Te O", "substrate_atoms": 144, "positions_from_the_learned_potential_A": [[-9.47, 6.07, 6.97], [-9.47, 7.68, 7.82], [-7.57, 8.18, 7.6], [-11.36, 4.52, 8.37], [-9.47, 4.89, 8.39], [-9.47, 6.75, 9.33], [-9.46, 4.5, 10.43], [-9.46, 6.26, 11.23], [-7.57, 6.66, 11.35], [-9.46, 8.14, 11.91], [-7.57, 8.51, 12.05], [-9.46, 5.23, 12.79], [-7.57, 8.17, 13.96], [-9.46, 4.9, 14.69], [-7.57, 5.26, 14.84], [-9.46, 6.74, 15.42], [-7.57, 7.11, 15.57], [-9.46, 3.83, 16.3], [-7.57, 6.77, 17.47], [-7.57, 8.62, 18.21], [-9.46, 8.99, 18.35], [-9.46, 5.34, 18.94], [-7.57, 5.71, 19.09], [-7.57, 7.55, 19.82], [-7.57, 5.38, 20.99], [-7.57, 7.22, 21.73], [-9.48, 7.61, 21.84], [-9.47, 3.93, 22.45], [-9.47, 9.47, 22.64], [-7.63, 6.12, 23.31], [-9.49, 9.07, 24.52], [-7.55, 5.69, 25.29], [-9.5, 6.15, 25.39], [-7.55, 7.61, 25.95], [-9.37, 7.98, 26.08], [-11.47, 4.65, 26.87], [-5.68, 6.07, 6.97], [-5.68, 7.68, 7.82], [-5.68, 3.06, 7.6], [-7.57, 4.52, 8.37], [-5.69, 4.89, 8.39], [-5.68, 6.75, 9.33], [-5.68, 4.5, 10.43], [-5.67, 6.26, 11.23], [-3.79, 6.66, 11.35], [-7.57, 3.02, 11.91], [-5.68, 3.39, 12.05], [-5.68, 5.23, 12.79], [-5.68, 3.05, 13.96], [-5.68, 4.9, 14.69], [-3.79, 5.26, 14.84], [-5.68, 6.74, 15.42], [-3.79, 7.11, 15.57], [-5.68, 3.83, 16.3], [-3.79, 6.77, 17.47], [-5.68, 3.5, 18.21], [-7.57, 3.86, 18.35], [-5.68, 5.34, 18.94], [-3.79, 5.71, 19.09], [-5.68, 2.43, 19.82], [-3.79, 5.38, 20.99], [-3.79, 7.22, 21.73], [-5.68, 7.56, 21.84], [-5.67, 3.93, 22.39], [-7.59, 4.31, 22.6], [-3.73, 6.13, 23.3], [-7.53, 3.9, 24.43], [-3.82, 5.76, 25.29], [-5.68, 6.09, 25.21], [-5.65, 2.48, 26.01], [-5.64, 8.01, 26.09], [-7.59, 4.58, 26.78], [-0.0, 0.95, 6.97], [-0.0, 2.56, 7.82], [-11.36, 8.18, 7.6], [-0.0, 4.52, 8.37], [-11.36, 10.01, 8.39], [-0.0, 1.63, 9.33], [-11.36, 9.62, 10.43], [0.0, 1.14, 11.23], [-11.36, 6.66, 11.35], [-0.0, 3.02, 11.91], [-11.36, 8.51, 12.05], [-0.0, 0.11, 12.79], [-11.36, 8.17, 13.96], [-11.36, 10.02, 14.69], [-11.36, 5.26, 14.84], [-0.0, 1.62, 15.42], [-11.36, 7.11, 15.57], [-11.36, 8.95, 16.3], [-11.36, 6.77, 17.47], [-11.36, 8.62, 18.21], [0.0, 3.86, 18.35], [-0.0, 0.22, 18.94], [-11.36, 5.71, 19.09], [-11.36, 7.55, 19.82], [-11.36, 5.38, 20.99], [-11.36, 7.22, 21.73], [-0.0, 2.49, 21.85], [-11.36, 9.07, 22.47], [0.01, 4.31, 22.65], [-11.38, 6.14, 23.33], [0.04, 3.99, 24.57], [-11.39, 5.73, 25.41], [0.0, 1.17, 25.4], [-11.38, 7.63, 26.27], [0.05, 2.97, 26.2], [0.03, 4.88, 26.88], [-1.9, 6.07, 6.97], [-3.79, 2.56, 7.82], [-1.89, 3.06, 7.6], [-3.79, 4.52, 8.37], [-1.9, 4.89, 8.39], [-3.79, 1.63, 9.33], [-1.89, 4.5, 10.43], [-1.89, 6.26, 11.23], [-1.89, 1.54, 11.35], [-3.79, 3.02, 11.91], [-1.89, 3.39, 12.05], [-1.89, 5.23, 12.79], [-1.89, 3.05, 13.96], [-1.89, 4.9, 14.69], [0.0, 5.26, 14.84], [-3.79, 1.62, 15.42], [-1.89, 1.99, 15.57], [-1.89, 3.83, 16.3], [-1.89, 1.65, 17.47], [-1.89, 3.5, 18.21], [-3.79, 3.86, 18.35], [-1.89, 5.34, 18.94], [0.0, 5.71, 19.09], [-1.89, 2.43, 19.82], [0.0, 5.38, 20.99], [-1.89, 2.1, 21.73], [-3.77, 2.47, 21.8], [-1.88, 3.93, 22.46], [-3.78, 4.32, 22.52], [-1.9, 1.03, 23.32], [-3.81, 3.92, 24.38], [-1.9, 0.75, 25.29], [-1.88, 6.14, 25.38], [-1.93, 2.58, 26.08], [-3.8, 2.98, 25.88], [-3.79, 4.59, 26.76], [-7.16, 6.12, 50.63], [-8.71, 6.19, 49.74], [-8.53, 4.62, 48.56], [-8.1, 7.46, 48.38], [-6.1, 5.21, 47.56], [-5.13, 7.78, 47.49], [-7.71, 4.34, 46.86], [-4.57, 6.08, 46.69], [-7.35, 8.61, 46.04], [-8.29, 6.04, 46.04], [-6.76, 4.07, 45.21], [-5.32, 6.4, 45.0], [-6.74, 5.4, 43.82], [-5.23, 4.52, 43.05], [-7.97, 4.02, 42.95], [-9.67, 4.37, 42.15], [-7.37, 7.79, 41.0], [-8.69, 5.34, 40.81], [-6.72, 3.23, 40.1], [-5.75, 5.78, 40.01], [-6.47, 7.47, 39.4], [-5.19, 4.09, 39.19], [-7.98, 6.59, 38.56], [-8.95, 4.03, 38.53], [-5.48, 7.22, 37.78], [-6.05, 4.42, 37.58], [-7.47, 3.42, 36.4], [-5.95, 2.55, 35.63], [-6.8, 7.17, 35.53], [-8.51, 7.52, 34.73], [-8.1, 5.85, 33.53], [-7.64, 8.59, 33.39], [-5.7, 6.51, 32.52], [-6.48, 3.93, 32.46], [-7.29, 5.57, 31.86], [-4.1, 7.29, 31.69], [-8.82, 4.63, 31.06], [-8.03, 7.29, 31.13], [-6.58, 5.58, 30.02], [-6.86, 2.72, 30.09], [-6.61, 7.36, 29.18], [-5.63, 6.9, 27.7], [-2.74, 4.41, 50.63], [-4.29, 4.49, 49.74], [-4.11, 2.91, 48.56], [-3.68, 5.75, 48.38], [-1.68, 3.5, 47.56], [-0.72, 6.07, 47.49], [-3.29, 2.64, 46.86], [-0.15, 4.38, 46.69], [-2.93, 6.9, 46.04], [-3.87, 4.33, 46.04], [-2.35, 2.36, 45.21], [-0.91, 4.69, 45.0], [-2.32, 3.69, 43.82], [-0.81, 2.81, 43.05], [-3.55, 2.31, 42.95], [-5.26, 2.66, 42.15], [-2.96, 6.08, 41.0], [-4.27, 3.63, 40.81], [-2.3, 1.52, 40.1], [-1.34, 4.08, 40.01], [-2.06, 5.77, 39.4], [-0.78, 2.39, 39.19], [-3.56, 4.89, 38.56], [-4.53, 2.32, 38.53], [-1.06, 5.51, 37.78], [-1.64, 2.72, 37.58], [-3.05, 1.72, 36.4], [-1.54, 0.84, 35.63], [-2.39, 5.46, 35.53], [-4.09, 5.81, 34.73], [-3.67, 4.16, 33.45], [-3.24, 6.87, 33.35], [-1.27, 4.74, 32.43], [-2.21, 2.14, 32.38], [-2.91, 3.89, 31.75], [0.29, 5.58, 31.63], [-4.4, 2.93, 30.96], [-3.57, 5.56, 30.93], [-2.02, 3.47, 30.11], [-0.33, 5.71, 29.79], [-1.29, 4.48, 28.57], [-0.28, 2.91, 28.21], [-11.57, 7.83, 50.63], [0.12, 2.78, 49.74], [0.3, 1.21, 48.56], [0.73, 4.05, 48.38], [-10.51, 6.92, 47.56], [-9.55, 9.48, 47.49], [-12.12, 6.05, 46.86], [-8.98, 7.79, 46.69], [1.49, 5.19, 46.04], [0.54, 2.62, 46.04], [-11.18, 5.78, 45.21], [-9.74, 8.1, 45.0], [-11.16, 7.1, 43.82], [-9.64, 6.23, 43.05], [-12.38, 5.73, 42.95], [-0.84, 0.96, 42.15], [1.46, 4.38, 41.0], [0.15, 1.93, 40.81], [-11.14, 4.94, 40.1], [-10.17, 7.49, 40.01], [-10.89, 9.18, 39.4], [-9.61, 5.8, 39.19], [0.86, 3.18, 38.56], [-0.12, 0.62, 38.53], [-9.9, 8.93, 37.78], [-10.47, 6.13, 37.58], [-11.89, 5.13, 36.4], [-10.37, 4.25, 35.63], [-11.22, 8.87, 35.53], [0.32, 4.11, 34.73], [0.68, 2.45, 33.51], [1.13, 5.15, 33.32], [-10.13, 8.23, 32.6], [-10.95, 5.64, 32.54], [-11.73, 7.3, 31.86], [-8.57, 9.06, 31.79], [0.06, 1.21, 31.02], [0.95, 3.83, 30.99], [-10.79, 7.04, 30.19], [-9.32, 9.42, 30.06], [-10.59, 8.5, 28.9], [-9.32, 7.45, 28.04]], "relaxed_positions_A": [[-9.47, 6.07, 6.97], [-9.47, 7.68, 7.82], [-7.57, 8.18, 7.6], [-11.36, 4.52, 8.37], [-9.47, 4.89, 8.39], [-9.47, 6.75, 9.33], [-9.46, 4.5, 10.43], [-9.46, 6.26, 11.23], [-7.57, 6.66, 11.35], [-9.46, 8.14, 11.91], [-7.57, 8.51, 12.05], [-9.46, 5.23, 12.79], [-7.57, 8.17, 13.96], [-9.46, 4.9, 14.69], [-7.57, 5.26, 14.84], [-9.46, 6.74, 15.42], [-7.57, 7.11, 15.57], [-9.46, 3.83, 16.3], [-7.57, 6.77, 17.47], [-7.57, 8.62, 18.21], [-9.46, 8.99, 18.35], [-9.46, 5.34, 18.94], [-7.57, 5.71, 19.09], [-7.57, 7.55, 19.82], [-7.57, 5.38, 20.99], [-7.57, 7.22, 21.73], [-9.47, 7.6, 21.86], [-9.47, 3.93, 22.46], [-9.47, 9.47, 22.61], [-7.64, 6.11, 23.32], [-9.5, 9.08, 24.54], [-7.54, 5.7, 25.27], [-9.52, 6.16, 25.4], [-7.56, 7.61, 25.94], [-9.38, 7.96, 26.05], [-11.52, 4.66, 26.89], [-5.68, 6.07, 6.97], [-5.68, 7.68, 7.82], [-5.68, 3.06, 7.6], [-7.57, 4.52, 8.37], [-5.69, 4.89, 8.39], [-5.68, 6.75, 9.33], [-5.68, 4.5, 10.43], [-5.67, 6.26, 11.23], [-3.79, 6.66, 11.35], [-7.57, 3.02, 11.91], [-5.68, 3.39, 12.05], [-5.68, 5.23, 12.79], [-5.68, 3.05, 13.96], [-5.68, 4.9, 14.69], [-3.79, 5.26, 14.84], [-5.68, 6.74, 15.42], [-3.79, 7.11, 15.57], [-5.68, 3.83, 16.3], [-3.79, 6.77, 17.47], [-5.68, 3.5, 18.21], [-7.57, 3.86, 18.35], [-5.68, 5.34, 18.94], [-3.79, 5.71, 19.09], [-5.68, 2.43, 19.82], [-3.79, 5.38, 20.99], [-3.79, 7.22, 21.73], [-5.68, 7.55, 21.87], [-5.68, 3.94, 22.39], [-7.58, 4.32, 22.57], [-3.71, 6.12, 23.32], [-7.52, 3.89, 24.44], [-3.82, 5.77, 25.28], [-5.68, 6.08, 25.22], [-5.67, 2.46, 26.02], [-5.64, 8.05, 26.06], [-7.61, 4.58, 26.79], [-0.0, 0.95, 6.97], [-0.0, 2.56, 7.82], [-11.36, 8.18, 7.6], [-0.0, 4.52, 8.37], [-11.36, 10.01, 8.39], [-0.0, 1.63, 9.33], [-11.36, 9.62, 10.43], [0.0, 1.14, 11.23], [-11.36, 6.66, 11.35], [-0.0, 3.02, 11.91], [-11.36, 8.51, 12.05], [-0.0, 0.11, 12.79], [-11.36, 8.17, 13.96], [-11.36, 10.02, 14.69], [-11.36, 5.26, 14.84], [-0.0, 1.62, 15.42], [-11.36, 7.11, 15.57], [-11.36, 8.95, 16.3], [-11.36, 6.77, 17.47], [-11.36, 8.62, 18.21], [-0.0, 3.86, 18.35], [-0.0, 0.22, 18.94], [-11.36, 5.71, 19.09], [-11.36, 7.55, 19.82], [-11.36, 5.38, 20.99], [-11.36, 7.22, 21.73], [-0.0, 2.48, 21.88], [-11.36, 9.07, 22.47], [0.01, 4.32, 22.62], [-11.37, 6.13, 23.35], [0.06, 4.01, 24.59], [-11.41, 5.75, 25.39], [0.01, 1.21, 25.38], [-11.39, 7.63, 26.3], [0.04, 2.99, 26.17], [0.11, 4.95, 26.89], [-1.9, 6.07, 6.97], [-3.79, 2.56, 7.82], [-1.89, 3.06, 7.6], [-3.79, 4.52, 8.37], [-1.9, 4.89, 8.39], [-3.79, 1.63, 9.33], [-1.89, 4.5, 10.43], [-1.89, 6.26, 11.23], [-1.89, 1.54, 11.35], [-3.79, 3.02, 11.91], [-1.89, 3.39, 12.05], [-1.89, 5.23, 12.79], [-1.89, 3.05, 13.96], [-1.89, 4.9, 14.69], [-0.0, 5.26, 14.84], [-3.79, 1.62, 15.42], [-1.89, 1.99, 15.57], [-1.89, 3.83, 16.3], [-1.89, 1.65, 17.47], [-1.89, 3.5, 18.21], [-3.79, 3.86, 18.35], [-1.89, 5.34, 18.94], [0.0, 5.71, 19.09], [-1.89, 2.43, 19.82], [-0.0, 5.38, 20.99], [-1.89, 2.1, 21.73], [-3.77, 2.47, 21.82], [-1.88, 3.93, 22.49], [-3.78, 4.32, 22.51], [-1.91, 1.03, 23.33], [-3.85, 3.91, 24.4], [-1.91, 0.79, 25.25], [-1.89, 6.12, 25.44], [-1.94, 2.61, 26.02], [-3.82, 3.0, 25.91], [-3.8, 4.58, 26.77], [-7.16, 6.0, 50.8], [-8.76, 6.08, 50.03], [-8.69, 4.57, 48.78], [-8.28, 7.4, 48.69], [-6.25, 5.12, 47.81], [-5.31, 7.7, 47.75], [-7.85, 4.27, 47.11], [-4.71, 6.01, 47.0], [-7.52, 8.55, 46.33], [-8.44, 5.98, 46.33], [-6.98, 4.03, 45.42], [-5.48, 6.32, 45.32], [-6.9, 5.44, 44.12], [-5.49, 4.57, 43.24], [-8.19, 4.13, 43.13], [-9.84, 4.43, 42.28], [-7.5, 7.89, 41.12], [-8.99, 5.51, 40.94], [-6.95, 3.32, 40.14], [-6.03, 5.88, 40.07], [-6.7, 7.59, 39.46], [-5.43, 4.2, 39.27], [-8.24, 6.73, 38.63], [-9.17, 4.16, 38.61], [-5.79, 7.32, 37.8], [-6.21, 4.49, 37.6], [-7.63, 3.54, 36.43], [-6.24, 2.63, 35.57], [-7.08, 7.35, 35.56], [-8.69, 7.68, 34.68], [-8.17, 6.05, 33.48], [-7.81, 8.81, 33.39], [-5.76, 6.7, 32.46], [-6.6, 4.12, 32.42], [-7.38, 5.78, 31.82], [-4.18, 7.52, 31.62], [-8.91, 4.85, 31.06], [-8.09, 7.51, 31.11], [-6.68, 5.76, 30.01], [-6.95, 2.9, 30.04], [-6.67, 7.51, 29.1], [-5.67, 6.9, 27.71], [-2.75, 4.3, 50.8], [-4.35, 4.37, 50.03], [-4.27, 2.86, 48.78], [-3.86, 5.69, 48.69], [-1.83, 3.41, 47.81], [-0.89, 6.0, 47.75], [-3.44, 2.56, 47.11], [-0.3, 4.3, 47.0], [-3.1, 6.85, 46.33], [-4.02, 4.27, 46.33], [-2.57, 2.32, 45.42], [-1.07, 4.61, 45.32], [-2.49, 3.73, 44.12], [-1.07, 2.87, 43.24], [-3.77, 2.43, 43.13], [-5.42, 2.72, 42.28], [-3.09, 6.18, 41.11], [-4.57, 3.8, 40.94], [-2.54, 1.61, 40.13], [-1.61, 4.18, 40.06], [-2.29, 5.88, 39.45], [-1.02, 2.49, 39.27], [-3.82, 5.02, 38.63], [-4.75, 2.45, 38.61], [-1.39, 5.62, 37.77], [-1.81, 2.8, 37.61], [-3.23, 1.87, 36.43], [-1.79, 1.03, 35.56], [-2.58, 5.64, 35.44], [-4.2, 5.92, 34.55], [-3.7, 4.35, 33.3], [-3.33, 7.1, 33.28], [-1.34, 4.93, 32.27], [-2.33, 2.34, 32.22], [-2.97, 4.1, 31.59], [0.22, 5.8, 31.49], [-4.53, 3.22, 30.88], [-3.62, 5.81, 30.87], [-2.16, 3.7, 29.95], [-0.43, 5.91, 29.69], [-1.29, 4.65, 28.4], [-0.39, 3.01, 28.16], [-11.58, 7.71, 50.8], [0.06, 2.66, 50.03], [0.15, 1.15, 48.78], [0.56, 3.99, 48.69], [-10.67, 6.83, 47.82], [-9.72, 9.41, 47.75], [-12.27, 5.98, 47.11], [-9.13, 7.72, 47.0], [1.32, 5.14, 46.33], [0.4, 2.57, 46.33], [-11.4, 5.74, 45.42], [-9.9, 8.03, 45.32], [-11.32, 7.14, 44.12], [-9.9, 6.28, 43.24], [-12.61, 5.84, 43.13], [-1.0, 1.02, 42.29], [1.33, 4.48, 41.12], [-0.16, 2.09, 40.94], [-11.37, 5.02, 40.13], [-10.44, 7.59, 40.07], [-11.13, 9.29, 39.46], [-9.85, 5.91, 39.27], [0.59, 3.31, 38.64], [-0.34, 0.75, 38.62], [-10.26, 9.03, 37.77], [-10.65, 6.22, 37.61], [-12.1, 5.29, 36.45], [-10.67, 4.4, 35.62], [-11.48, 9.12, 35.43], [0.16, 4.33, 34.54], [0.59, 2.68, 33.36], [1.0, 5.43, 33.21], [-10.22, 8.43, 32.51], [-11.09, 5.84, 32.45], [-11.8, 7.51, 31.73], [-8.66, 9.27, 31.74], [-0.03, 1.45, 30.91], [0.89, 4.06, 30.89], [-10.86, 7.24, 30.1], [-9.35, 9.6, 30.0], [-10.56, 8.69, 28.77], [-9.3, 7.53, 28.04]], "largest_force_eV_per_A": 0.023}, "notes_on_the_results": {"warnings": ["Te₂O₅'s bare levels, and so the dipole, are those of its partly filled plane, and may be far from a real surface's. So may the line-up, where the crystals hardly bond.", "The joined cell has rearranged, moving an atom of O in Te₂O₅ by 1.5 Å, and another search could end elsewhere.", "The film is thin, and has vacuum above it, so one under an electrode could keep more polarisation. Where the cell is wide enough, it may have lost its field by splitting into columns that are polarised in opposite directions, in a pattern that depends on the cell and can differ between the joined cell and the film alone. The comparison with measurements had nearly rigid films, and doesn't test a freed one."]}, "run_times": ["structure search with the learned potential PET-MAD and D3 (270 atoms): 1,081 s on 16 vCPUs (AMD EPYC).", "r²SCAN+rVV10 potentials and edges of a bulk crystal in our DFT code, 2 runs (6 to 14 atoms): 7 to 13 s each on 16 vCPUs (AMD EPYC, Intel Xeon).", "HSE06 band edges of a bulk crystal in our DFT code, 2 runs (6 to 14 atoms): 8 to 17 s each on 16 vCPUs (AMD EPYC).", "r²SCAN+rVV10 relaxation of a slab in our DFT code, 3 runs (126 to 270 atoms): 167 to 3,147 s each on 16 vCPUs (Intel Xeon).", "r²SCAN+rVV10 single point of a slab in our DFT code, 3 runs (126 to 270 atoms): 79 to 396 s each on 16 vCPUs (Intel Xeon).", "r²SCAN+rVV10 single point of a slab in our DFT code, 2 runs (270 atoms): 167 to 238 s each on 32 vCPUs (Intel Xeon).", "r²SCAN+rVV10 single point of a slab in our DFT code (144 atoms): 205 s on 16 vCPUs (Intel Xeon).", "r²SCAN+rVV10 single point of a slab in our DFT code, 2 runs (126 atoms): 269 to 412 s each on 8 vCPUs (Intel Xeon).", "potentials and band edges of a bulk crystal in our DFT code, in r²SCAN+rVV10, 2 runs (6 to 14 atoms): 7 to 8 s each on 16 vCPUs (AMD EPYC, Intel Xeon).", "r²SCAN+rVV10 relaxation of a slab in our DFT code, by its own optimiser, 2 runs (126 to 270 atoms): 216 to 759 s each on 32 vCPUs (AMD EPYC, Intel Xeon).", "HSE06 band edges of TiO₂, at listed points and over the zone, in our DFT code (6 atoms): 12 s on 16 vCPUs (AMD EPYC).", "HSE06 band edges of Te₂O₅, at listed points and over the zone, in our DFT code (14 atoms): 19 s on 16 vCPUs (AMD EPYC)."]}